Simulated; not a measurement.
{"property": "nucleation of a metal on a surface: a small cluster, flat against heaped", "metal": "Al", "atoms": 3, "substrate": "bare α-Al₂O₃(0001)", "series": ["Al clusters on bare α-Al₂O₃(0001), by the number of atoms", "Clusters of 3 atoms on bare α-Al₂O₃(0001), by the metal", "Clusters of 3 Al atoms, by the substrate"], "slab": "The slab was cut from the bulk crystal, with 4 Al–O₃–Al layers, of which the lowest is held. Its back is bare and relaxed. Its cell has 140 atoms.", "method": "Plane-wave PAW DFT, with a dipole correction, a 2×2 k-mesh and 0.03 eV of Gaussian smearing, from which the energies are extrapolated to none. r²SCAN+rVV10 (cutoff 570 eV) chose the structures. PBEsol (510 eV) and rev-vdW-DF2 (510 eV) relaxed those again wherever they give a value, with no wider search. All are on r²SCAN+rVV10's lattice. In the DFT code each final energy had a search for lower electronic states with collinear spins, which doesn't try every magnetic order. There is no spin–orbit, zero-point or thermal term, and no vibrations were calculated. The free atom is in each method's lowest state, which needn't be the real atom's.", "search": "The learned potentials PET-MAD-S v1.6.0 and PET-OMat-S v1.0.0 (with D3) and a third one relaxed 370 random, grown and altered starts, and any that split or came within 4.3 Å of its periodic image was dropped. r²SCAN+rVV10 at 450 eV on a 1×1 k-mesh shifted off Γ began to relax 17 of their low structures, and went on with 7, of which 2 had the full settings. A potential also chose some of the relaxations' steps, but every structure here ends on DFT's own forces (at most 0.06 eV/Å, or 0.08 in the other relaxed methods).", "definitions": "A cluster is heaped if an atom sits on top of others, or stands over 1.2 Å above one and clearly further from the slab, so an upright one counts. Any other is called flat, and can be tilted, puckered or even three-dimensional. Either may be a saddle. One under which a bond of the slab has parted counts apart, as reacted. Reactions, alloying and defects weren't searched for. But for their difference, the energies are of the lower of flat and heaped, and a positive binding is a gain.", "known_errors": "This method missed our own marks against measurements. In r²SCAN+rVV10, dimers' binding on metals had a median error of 47% (0.09 eV; always guessing the measured median gives 34%), too strong in 6 of 14, with the right sign in 10 of 11 changes over 0.1 eV. Lone atoms' binding, nearly all on metals, had a median error of 26% (0.53 eV; always guessing the measured median gives 15%), too strong in 21 of 26, with the right sign in 48 of 62 changes over 0.1 eV. Whether the flat cluster of six is the lower gave the observed wetting in 50 of 59 pairs, and wrongly said 'wets' in 9 and 'does not wet' in 0, while guessing that metals alone are wetted gets 50. No nitride, silica or passivated face was among these. A search of twice the effort from another seed, on 25 random pairs of this sort, ended over 0.1 eV lower for 8 of 129 structures and as much higher for 1 (by at most 1.2 eV, or 11% of that one's binding against free atoms). It found 6 forms that the first hadn't, and missed 3. With a denser mesh (and a metal one layer thicker) or a wider sheet, the binding per atom of 12 clusters of four against free atoms moved by at most 0.09 eV (2%). Heaped less flat moved by at most 0.11 eV (10% of its mean size), but for one case whose new search missed the lowest heap, by 2.0 eV.", "note": "Its flat form's atoms differ in height by 1.9 Å, so that form isn't a level layer.", "energies_eV": {"heaped less flat, for the whole cluster (positive if flat is lower)": {"r²SCAN+rVV10": -0.59, "PBEsol": -0.55, "rev-vdW-DF2": -0.51}, "binding per atom, against lone adatoms": {"r²SCAN+rVV10": 0.2, "PBEsol": 0.3, "rev-vdW-DF2": 0.19}, "binding of the last atom, against a lone adatom": {"r²SCAN+rVV10": 0.85, "PBEsol": 0.79, "rev-vdW-DF2": 0.59}, "energy per atom over the bulk metal": {"r²SCAN+rVV10": 0.65, "PBEsol": 0.77, "rev-vdW-DF2": 0.53}, "binding per atom, against free atoms": {"r²SCAN+rVV10": 3.09, "PBEsol": 3.04, "rev-vdW-DF2": 2.81}}, "agreement_on_the_sign": {"heaped less flat, for the whole cluster (positive if flat is lower)": "all 3 methods agree", "binding per atom, against lone adatoms": "all 3 methods agree"}, "structures_in_r²SCAN+rVV10": {"surface_cell_ang": [[12.58, 0.0], [-6.29, 10.89]], "flat": {"shape": "planar", "raised_atoms": 0, "distances_between_neighbours_ang": [2.47, 2.67, 2.98], "each_atom's_nearest_in_the_slab_ang": ["Al 2.61, O 2.83", "Al 2.67", "O 1.85, O 1.89, O 2.01"], "heights_over_the_clean_slab's_highest_atom_but_H_ang": [2.58, 3.0, 1.09], "largest_move_of_a_slab_atom_but_H_ang": 0.81, "atoms'_Hirshfeld_moments_muB": [0.1, 0.7, 0.1], "moment_of_the_cell_muB": 1.0, "highest_filled_and_lowest_empty_level_on_the_mesh_from_the_vacuum_eV": [-4.47, -2.96], "binding_within_the_cluster_lifted_off_and_frozen_eV": 3.99, "binding_of_that_frozen_cluster_to_the_slab_eV": 4.7, "distance_to_its_periodic_image_ang": 10.2, "atoms_from_its_middle_ang": ["Al -0.96 1.22 0.36", "Al 1.16 0.02 0.78", "Al -0.21 -1.25 -1.13"], "nearest_slab_atoms_ang": ["O 0.87 -0.51 -2.44", "O -1.63 -1.01 -2.35", "O 0.07 -2.92 -2.22", "Al -2.32 2.07 -1.70", "Al 2.17 0.53 -1.64", "Al -1.51 -2.68 -3.02", "Al 1.31 -2.06 -3.28", "O -0.82 1.45 -2.46", "Al -0.54 0.08 -3.65", "O -0.20 -1.62 -4.50"]}, "heaped": {"shape": "planar", "raised_atoms": 1, "distances_between_neighbours_ang": [2.47, 2.62, 2.69], "each_atom's_nearest_in_the_slab_ang": ["O 1.84, O 1.84, O 1.90", "Al 2.68", "Al 2.68"], "heights_over_the_clean_slab's_highest_atom_but_H_ang": [1.02, 3.02, 2.87], "largest_move_of_a_slab_atom_but_H_ang": 0.65, "atoms'_Hirshfeld_moments_muB": [0.1, 0.6, 0.2], "moment_of_the_cell_muB": 1.0, "highest_filled_and_lowest_empty_level_on_the_mesh_from_the_vacuum_eV": [-4.45, -3.05], "binding_within_the_cluster_lifted_off_and_frozen_eV": 4.14, "binding_of_that_frozen_cluster_to_the_slab_eV": 5.13, "distance_to_its_periodic_image_ang": 10.4, "atoms_from_its_middle_ang": ["Al 0.90 0.10 -1.28", "Al -0.55 1.18 0.71", "Al -0.35 -1.28 0.57"], "nearest_slab_atoms_ang": ["O 2.25 -0.41 -2.42", "O 0.60 1.51 -2.43", "O -0.19 -0.88 -2.50", "Al 0.83 0.04 -3.88", "Al -0.05 -2.58 -1.75", "Al -1.01 2.17 -1.73", "Al 3.64 0.58 -2.94", "Al 1.74 2.68 -3.28", "O 3.27 2.20 -2.49", "Al 2.63 -2.04 -3.26"]}}, "lone_adatom": {"binding_against_the_free_atom_eV": {"r²SCAN+rVV10": 2.89, "PBEsol": 2.74, "rev-vdW-DF2": 2.62}, "in_r²SCAN+rVV10": {"each_atom's_nearest_in_the_slab_ang": ["O 1.91, O 1.94, O 1.94"], "heights_over_the_clean_slab's_highest_atom_but_H_ang": [1.12], "largest_move_of_a_slab_atom_but_H_ang": 0.57, "bader_charge_e": 1.33, "atoms'_Hirshfeld_moments_muB": [-0.1], "moment_of_the_cell_muB": 1.0, "highest_filled_and_lowest_empty_level_on_the_mesh_from_the_vacuum_eV": [-4.28, -2.57]}}, "free_atom's_unpaired_electrons": {"r²SCAN+rVV10": 1.0, "PBEsol": 1.0, "rev-vdW-DF2": 1.0, "HSE06+D3(BJ)": 1.0}, "bulk_metal_cohesive_energy_eV": {"r²SCAN+rVV10": 3.74, "PBEsol": 3.81, "rev-vdW-DF2": 3.35}, "clean_slab_in_r²SCAN+rVV10": {"band_edges_from_the_vacuum_on_a_3x3_mesh_through_Gamma_eV": [-6.64, -1.28]}, "other_runs": "Those of the lone adatom, the clean slab and the other references are in this pair's record of two atoms, and each smaller cluster's in its own.", "run_times": ["relaxations with a learned potential, and not DFT, 4 runs (143 atoms): 1 to 24 s each on one shared H100.", "search for a cluster's structures on the learned potential PET-MAD-S v1.6.0 (143 atoms): 602 s on 8 vCPUs (Intel Xeon).", "search for a cluster's structures on the learned potential PET-OMat-S v1.0.0 (143 atoms): 593 s on 8 vCPUs (AMD EPYC).", "r²SCAN+rVV10 points of a first look at a cluster, in the DFT code, 8 runs (143 atoms): 73 to 194 s each on 8 vCPUs (AMD EPYC, Intel Xeon).", "r²SCAN+rVV10 points of a first look at a cluster (first steps chosen on PET-MAD-S v1.6.0, corrected to them), in the DFT code, 5 runs (143 atoms): 96 to 477 s each on 8 vCPUs (AMD EPYC, Intel Xeon).", "r²SCAN+rVV10 points of a first look at a cluster (first steps chosen on PET-OMat-S v1.0.0, corrected to them), in the DFT code, 4 runs (143 atoms): 127 to 210 s each on 8 vCPUs (AMD EPYC, Intel Xeon).", "r²SCAN+rVV10 points that relax a cluster, in the DFT code, 3 runs (143 atoms): 104 to 786 s each on 8 vCPUs (AMD EPYC, Intel Xeon).", "r²SCAN+rVV10 points that relax a cluster (first steps chosen on PET-OMat-S v1.0.0, corrected to them), in the DFT code, 3 runs (143 atoms): 153 to 865 s each on 8 vCPUs (AMD EPYC, Intel Xeon).", "r²SCAN+rVV10 points that relax a cluster (first steps chosen on PET-MAD-S v1.6.0, corrected to them), in the DFT code (143 atoms): 224 s on 8 vCPUs (AMD EPYC).", "r²SCAN+rVV10 points that relax a cluster, with the search for lower states, in the DFT code (143 atoms): 232 s on 16 vCPUs (AMD EPYC).", "r²SCAN+rVV10 points that relax a cluster, with the search for lower states (first steps chosen on PET-MAD-S v1.6.0, corrected to them), in the DFT code (143 atoms): 280 s on 16 vCPUs (AMD EPYC).", "PBEsol points that relax a cluster, with the search for lower states, in the DFT code (143 atoms): 281 s on 16 vCPUs (Intel Xeon).", "rev-vdW-DF2 points that relax a cluster, with the search for lower states, in the DFT code (143 atoms): 339 s on 16 vCPUs (Intel Xeon).", "r²SCAN+rVV10 single points of a cluster lifted off its slab, with the search for lower states, in the DFT code, 2 runs (3 atoms): 99 to 144 s each on 8 vCPUs (AMD EPYC).", "PBEsol points that relax a cluster, with the search for lower states (first steps chosen on PET-MAD-S v1.6.0, corrected to them), in the DFT code (143 atoms): 279 s on 16 vCPUs (AMD EPYC).", "rev-vdW-DF2 points that relax a cluster, with the search for lower states (first steps chosen on PET-MAD-S v1.6.0, corrected to them), in the DFT code (143 atoms): 491 s on 16 vCPUs (Intel Xeon)."]}